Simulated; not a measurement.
{"series": "The size of Sb on a site of Ge in crystals with a gap, at the charge +1", "what_changes": "the host", "about": "These values are gathered from the members' own records, and the series may have further members that aren't given here. A pair of members is compared in the methods that have both. The methods disagree on it if two put it in opposite orders, each by more than any stated margin, and it's otherwise too close to tell if one is within that margin. Signs are counted likewise. A percentage is null where the mean size is within the margin. Agreement between methods doesn't show that they're right.", "quantities": [{"quantity": "the relaxation volume with the Fermi level tied to the conduction band's edge, in Å³", "methods_and_checks": ["Plane-wave PAW DFT, from supercells' stresses, with each method on its own lattice. Against measurements, and as a share of their mean size, HSE06 missed the volumes of 12 dopants in Si, Ge, GaAs and diamond by 20% on average, the pressure shifts of 16 levels in Si, Ge, GaAs and InP by 19%, and the traceless dipoles of 6 defects in Si and diamond by 26%, with every clear sign right. Most of those levels' shifts are largely the band's own. No other host was checked, and so no oxide or nitride."], "members": [{"member": "germanium", "note": "This volume may depend on the supercell."}, {"member": "rutile GeO2", "HSE06": 15.0, "DD-r²SCAN": 14.7, "r²SCAN": 14.9}]}]}